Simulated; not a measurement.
{"formula": "FeAl2S4", "space_group": "Fd-3m", "property": "magnetic ordering temperature, exchange couplings and magnons", "method": {"name": "r²SCAN linear response, with a classical Monte Carlo", "program": "The DFT code and UppASD 6.0.2", "known_error": "On insulators it came within a fifth of the measured ordering temperature for 10 of 16 in our first test, but within a quarter for only 3 of 11 in a second, where it gave 0.5 to 5 times the measured one."}, "notes": ["These values belong to the calculated collinear order, which may well not be the real one, and another order would have others.", "The spins are turned slightly, with all the electrons free to relax, and the energy is mapped on E = −Σ J e·e over pairs of unit vectors, so a positive J favours parallel spins.", "The response is on a k-mesh of 64 points, with 292 empty bands and a smearing of 0.05 eV.", "The Curie–Weiss temperature is much rougher than an ordering temperature, and can have the wrong sign where couplings compete.", "The remaining notes are on the crystal's structure and ground state.", "r²SCAN can choose the wrong magnetic order, or give one to a crystal that really has none."], "caution": "Some of these results are doubtful; see the notes after them.", "structure": {"origin_choice": 2, "cell": {"a": 10.025}, "sites": [["Fe", "8a", 0.125, 0.125, 0.125], ["Al", "16d", 0.5, 0.5, 0.5], ["S", "32e", 0.2591, 0.2591, 0.2591]], "relaxed_in": "r²SCAN", "starting_structure": "a guess, made by putting other elements into another crystal's structure, and relaxing or resizing it with learned potentials"}, "values": {"neel_temperature_K": null}, "ground_state": {"method": "r²SCAN", "program": "dft", "energy_above_hull_meV_per_atom": 0, "magnetic_order": "antiferromagnetic"}, "notes_on_the_results": {"notes": ["Since this calculation closes the gap, none of the figures below is given as a value.", "In this calculation it is a metal, although the ground state has a gap, so what follows are a metal's couplings and may be far from the insulator's. Its spins are Fe 3.95 μB, with what they induce around them.", "The chief couplings in meV, each with the first atom's number of such neighbours and how their spins lie: Fe–Fe +4.08 (2 at 4.34 Å, opposed), +2.04 (2 at 4.34 Å, parallel), +4.65 (12 at 7.09 Å, 67% opposed), −0.31 (6 at 8.31 Å, opposed), −0.06 (6 at 8.31 Å, parallel), −0.47 (4 at 10.02 Å, parallel), −0.35 (2 at 10.02 Å, parallel). They are chosen by strength, number and nearness, and the strongest left out is Fe–Fe −0.58 (2 at 10.92 Å, parallel), −0.18 (10 at 10.92 Å, 60% opposed).", "All of one atom's couplings add up to: Fe −20.4 meV. In such a sum each counts as positive where it favours this order. The model fades them out between 7 and 14 Å, and each sum is of the faded ones, though the chief couplings are given whole. Pairs that the crystal's symmetry relates have different couplings in this order, which no Heisenberg model on a rigid lattice would give. One cause may be that the order strains the cell, so that the pairs' lengths differ from those listed by up to 0.10 Å. The couplings are therefore averaged, and then add up to: Fe −20.2 meV. In the model, parallel spins lie 42 meV per spin below this order, with the structure held.", "Cooled in UppASD, the model ends in another collinear order, 42 meV per spin below this order. In that state the Fe–Fe pairs at 4.34 Å that are opposed in this order have a mean cosine of +1.00, and the Fe–Fe pairs at 7.09 Å that are opposed in this order have a mean cosine of +1.00. That is for the averaged couplings. With those that were calculated, a small turn lowers this order's energy markedly, so a canted state or another order may lie lower.", "In a classical Monte Carlo (UppASD) the cooled state orders at 202 K, against 245 K in mean field. That state isn't the collinear order that was calculated. Couplings from small turns may not hold so far from the calculated order, so they suggest only that turning some spins would lower it. The Curie–Weiss temperature is +245 K.", "The remaining notes are on the crystal's structure and ground state.", "In its magnetic order, a distortion strains the crystal by up to 1.0%, which is averaged out in the structure that is given.", "Without a U, the gap in r²SCAN of a compound with moments on an open d shell can be several times too narrow."]}, "run_times": {"this_property": ["r²SCAN single point (28 atoms, 36 k-points, spin-polarised, light settings): 9 s on 16 vCPUs (AMD EPYC).", "r²SCAN single point with exchange couplings (28 atoms, 64 k-points, spin-polarised): 8.1 min on 16 vCPUs (AMD EPYC).", "UppASD, classical Heisenberg Monte Carlo temperature scan with the model's ground state (4 spins and 172 couplings per cell, supercells of some thousands of spins): 37 s on 16 vCPUs (AMD EPYC).", "Together these used 2.4 vCPU-hours."]}}